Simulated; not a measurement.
{"material": "P4₂/mnm SnO₂(100) on I4₁/amd NbBO₄(110)", "family": "junctions of semiconductors and insulators", "design": {"substrate": "NbBO4", "film": "SnO2", "fit": 1}, "method": "One abrupt interface between two stoichiometric slabs in vacuum, at 0 K, with the film strained to the substrate. Indices are on the axes of each space group's standard setting. Each crystal was relaxed beforehand in r²SCAN+rVV10 in VASP. The learned potential PET-MAD ranked its faces and endings, and with D3 chose the arrangement, and but for magnetic metals and some other magnets set the film's thinning and inner displacements and each slab's far face, which DFT holds as they are. r²SCAN+rVV10 in our DFT code (PAW, 480 eV, dipole correction) relaxed up to 6 Å on each side of the interface, and the same atoms of each slab alone, for up to three pairs of endings. The values are those of the pair with the highest work of separation less the cost of its two cuts, which is the potential's less what the bare slabs gain in DFT. Band edges are those of the unstrained bulk crystals in HSE06, plus any spin–orbit shift from r²SCAN in VASP, lined up by the atoms' potentials in each slab's middle, and followed to the interface along any field there.", "check_against_measurements": {"summary": "The valence offsets were compared with published measurements on 103 pairs, whatever face was measured, and the conduction offsets on 40, many of them derived from measured gaps. They were 0.91 and 0.93 eV off (root mean square). Half of the valence offsets were within 0.38 eV, but 19 missed by over 1 eV, and the worst by 3.9 eV. Sorted afterwards, those with a face that is said to be made neutral by a partly filled plane, or with a warning of a field, did no better than predicting no change, and those with a gap of over 6 eV were about 1.2 eV off. The work and the dipole are unchecked. About a fifth of the library was added after this comparison: most of its magnets, ordered alloys and semimetals, every crystal of over 24 atoms, and those with Pr, Nd or a noble gas.", "properties": {"valence offset": {"bar": "missed, with a mean error in a change of 0.92 eV, against a bar of 0.35 and 1.76 for predicting no change", "least_change_taken_as_resolved": "0.95 eV"}, "conduction offset": {"bar": "missed, with a mean error in a change of 0.70 eV, against a bar of 0.35 and 1.42 for predicting no change", "least_change_taken_as_resolved": "0.95 eV"}}}, "warnings": ["Nothing tests how far the two crystals would react in time, or whether this interface could be grown. Other faces, endings or oxygen contents can give very different values."], "substrate": {"formula": "NbBO4", "space_group": "I4_1/amd", "lattice_lengths_A": [6.216, 6.216, 5.482], "face": "(110)", "cells_in_the_ending": 1, "outer_planes_before_relaxing": "O₂, NbB at 0.8 Å, O₂ at 1.6 Å, O₂ at 2.2 Å", "on_the_relaxed_bare_face": "each element's outermost atom lies at a depth of 0.0 Å for O, 0.7 Å for B and 1.0 Å for Nb", "hse06_gap_eV": 4.3, "r2scan_rvv10_gap_without_spin_orbit_coupling_eV": 3.18, "spin_orbit_coupling_included": true, "bare_ionisation_energy_eV": 9.18, "bare_electron_affinity_eV": 4.88}, "film": {"formula": "SnO2", "space_group": "P4_2/mnm", "lattice_lengths_A": [4.752, 4.752, 3.205], "face": "(100)", "cells_in_the_ending": 1, "outer_planes_before_relaxing": "O, Sn at 0.9 Å, O at 1.8 Å, O at 2.4 Å", "on_the_relaxed_bare_face": "each element's outermost atom lies at a depth of 0.0 Å for O and 1.0 Å for Sn", "note": "The lattice lengths are the unstrained crystal's, and the bare levels the strained film's.", "hse06_gap_eV": 2.85, "r2scan_rvv10_gap_without_spin_orbit_coupling_eV": 1.75, "spin_orbit_coupling_included": true, "bare_ionisation_energy_eV": 9.34, "bare_electron_affinity_eV": 6.49}, "fit": "5 cells of SnO₂(100) on 3 of NbBO₄(110), with [011] along [001], in 72.3 Å² and 264 atoms; the film is strained by −0.3% and −4.8% in the plane and +3.3% along its normal", "values": {"valence_offset_eV": 0.06, "conduction_offset_eV": -1.39, "work_of_separation_J_per_m2": 1.77, "shortest_distance_across_A": 1.97, "interface_dipole_eV": 0.22, "alignment": "between types I and II, as the two valence edges are nearly level"}, "standard_errors": {}, "definitions": {"valence_offset_eV": "The film's valence edge less the substrate's.", "conduction_offset_eV": "The film's conduction edge less the substrate's.", "work_of_separation_J_per_m2": "The energy to part the interface into two relaxed slabs, with the film still strained.", "shortest_distance_across_A": "The shortest distance between an atom of the substrate and one of the film.", "interface_dipole_eV": "How far joining raises the film's levels against the substrate's, from where a common vacuum level puts them."}, "search": ["the learned potential PET-MAD, with D3's dispersion, relaxed 32 placings, and has a work of separation of 1.71 J/m² for this one", "NbBO₄ ends, before relaxing and in one cell of its face, in O₂, NbB at 0.8 Å, O₂ at 1.6 Å, O₂ at 2.2 Å", "SnO₂ ends, before relaxing and in one cell of its face, in O, Sn at 0.9 Å, O at 1.8 Å, O at 2.4 Å"], "other_endings": [], "bonding": "shortest distance across 1.97 Å (O–Nb, the film's atom first); contacts within 1.17 times their covalent radii and 0.7 Å of both atoms' shortest: O–Nb 5.5 per nm² at 1.97–2.13 Å, Sn–O 6.9 per nm² at 2.04–2.20 Å", "structure": {"cell_A": [[2.901, 4.652, 0.0], [-12.64, 4.652, 0.0], [0.0, 0.0, 50.4]], "symbols": "O O Nb B O O O O Nb B O O O O Nb B O O O O Nb B O O O O Nb B O O O O Nb B O O O O Nb B O O O O Nb B O O O O Nb B O O O O Nb B O O O O Nb B O O O O Nb B O O O O Nb B O O O O Nb B O O O O Nb B O O O O Nb B O O O O Nb B O O O O Nb B O O O O Nb B O O O O Nb B O O O O Nb B O O O O Nb B O O O O Nb B O O O O Nb B O O O Sn O O Sn O O Sn O O Sn O O Sn O O Sn O O Sn O O Sn O O Sn O O Sn O O Sn O O Sn O O Sn O O Sn O O Sn O O Sn O O Sn O O Sn O O Sn O O Sn O O Sn O O Sn O O Sn O O Sn O O Sn O O Sn O O Sn O O Sn O O Sn O O Sn O O Sn O O Sn O O Sn O O Sn O O Sn O O Sn O O Sn O O Sn O O Sn O O Sn O", "substrate_atoms": 144, "positions_from_the_learned_potential_A": [[-3.56, 5.7, 6.68], [-8.44, 8.26, 6.67], [-10.05, 4.65, 7.65], [-3.42, 6.98, 7.42], [-4.66, 6.71, 8.29], [-7.37, 7.25, 8.3], [-6.27, 5.02, 9.0], [-8.65, 4.28, 9.01], [-6.01, 6.98, 9.76], [-7.46, 4.65, 9.8], [-7.61, 5.87, 10.57], [-7.3, 3.43, 10.56], [-6.99, 8.08, 11.18], [-5.03, 5.88, 11.18], [-6.32, 2.33, 11.96], [-10.05, 4.65, 11.96], [-11.22, 4.25, 12.75], [-3.7, 5.05, 12.75], [-4.84, 7.38, 13.38], [-7.18, 6.58, 13.38], [-7.46, 4.65, 14.16], [-6.01, 6.98, 14.16], [-9.07, 3.55, 14.95], [-5.85, 5.75, 14.95], [-3.26, 5.75, 15.57], [-8.76, 8.21, 15.57], [-10.05, 4.65, 16.36], [-6.32, 2.33, 16.36], [-4.59, 6.58, 17.15], [-7.43, 7.38, 17.15], [-6.29, 5.05, 17.77], [-8.63, 4.25, 17.77], [-6.01, 6.98, 18.56], [-7.46, 4.65, 18.56], [-7.61, 5.88, 19.33], [-7.3, 3.42, 19.34], [-6.96, 8.08, 19.99], [-5.04, 5.89, 20.03], [-6.33, 2.34, 20.83], [-10.0, 4.66, 20.78], [-11.16, 4.25, 21.58], [-3.75, 5.04, 21.64], [-4.84, 7.46, 22.23], [-7.15, 6.56, 22.19], [-7.46, 4.72, 23.09], [-5.99, 7.01, 23.02], [-9.2, 3.56, 23.81], [-5.68, 5.78, 23.73], [-8.74, 5.7, 6.68], [-0.98, 3.6, 6.67], [0.31, 4.65, 7.65], [-8.6, 6.98, 7.42], [-9.84, 6.71, 8.29], [0.09, 2.6, 8.3], [-11.45, 5.02, 9.0], [1.71, 4.28, 9.01], [1.45, 2.33, 9.76], [-0.0, 0.0, 9.8], [-0.15, 1.22, 10.57], [-9.58, 8.08, 10.56], [0.47, 3.43, 11.18], [-10.21, 5.88, 11.18], [-8.6, 6.98, 11.96], [0.31, 4.65, 11.96], [-0.86, 4.25, 12.75], [-8.88, 5.05, 12.75], [-10.02, 7.38, 13.38], [0.28, 1.93, 13.38], [2.9, 4.65, 14.16], [1.45, 2.33, 14.16], [1.29, 3.55, 14.95], [-11.03, 5.75, 14.95], [-8.44, 5.75, 15.57], [-1.3, 3.55, 15.57], [0.31, 4.65, 16.36], [-8.6, 6.98, 16.36], [-9.77, 6.58, 17.15], [0.03, 2.72, 17.15], [-11.47, 5.05, 17.77], [1.73, 4.25, 17.77], [1.45, 2.33, 18.56], [2.9, 4.65, 18.56], [-0.16, 1.23, 19.31], [-9.57, 8.08, 19.34], [0.46, 3.44, 19.91], [-10.19, 5.87, 19.98], [-8.56, 6.97, 20.77], [0.28, 4.65, 20.71], [-0.91, 4.23, 21.46], [-8.85, 5.07, 21.58], [-9.97, 7.4, 22.11], [0.27, 1.95, 22.04], [-0.01, 0.02, 22.84], [1.41, 2.49, 22.87], [1.27, 3.74, 23.5], [-11.1, 6.0, 23.72], [-1.28, 1.04, 6.68], [-6.16, 3.6, 6.67], [-4.87, 4.65, 7.65], [-1.14, 2.32, 7.42], [-2.38, 2.06, 8.29], [-5.09, 2.6, 8.3], [-1.09, 5.02, 9.0], [-3.47, 4.28, 9.01], [-3.73, 2.33, 9.76], [-2.28, 4.65, 9.8], [-2.43, 5.87, 10.57], [-2.12, 3.43, 10.56], [-4.71, 3.43, 11.18], [-2.75, 1.23, 11.18], [-1.14, 2.33, 11.96], [-4.87, 4.65, 11.96], [-6.04, 4.25, 12.75], [1.48, 5.05, 12.75], [-2.56, 2.72, 13.38], [-4.9, 1.93, 13.38], [-2.28, 4.65, 14.16], [-3.73, 2.33, 14.16], [-3.89, 3.55, 14.95], [-0.67, 5.75, 14.95], [-0.98, 1.1, 15.57], [-6.48, 3.55, 15.57], [-4.87, 4.65, 16.36], [-1.14, 2.33, 16.36], [-2.31, 1.93, 17.15], [-5.15, 2.72, 17.15], [-1.11, 5.05, 17.77], [-3.45, 4.25, 17.77], [-3.73, 2.33, 18.56], [-2.28, 4.65, 18.56], [-2.45, 5.88, 19.35], [-2.13, 3.42, 19.31], [-4.72, 3.43, 20.02], [-2.79, 1.23, 19.93], [-1.15, 2.32, 20.7], [-4.91, 4.65, 20.81], [-6.06, 4.25, 21.6], [1.47, 5.06, 21.43], [-2.55, 2.65, 22.15], [-4.91, 1.83, 22.22], [-2.33, 4.56, 22.93], [-3.63, 2.09, 22.98], [-3.78, 3.18, 23.9], [-0.53, 5.43, 23.58], [0.87, 4.98, 43.73], [2.13, 3.86, 42.69], [-0.42, 1.09, 41.86], [0.97, 3.39, 41.08], [-0.64, 4.35, 40.23], [-9.22, 9.05, 39.34], [0.61, 4.87, 38.67], [2.17, 3.89, 37.78], [-0.55, 1.03, 36.86], [0.89, 3.36, 36.25], [-0.65, 4.35, 35.32], [-9.2, 9.07, 34.4], [0.62, 4.88, 33.79], [2.17, 3.89, 32.87], [-0.55, 1.03, 31.95], [0.89, 3.36, 31.34], [-0.65, 4.35, 30.41], [-9.2, 9.06, 29.51], [0.61, 4.87, 28.84], [2.21, 3.89, 27.97], [-0.54, 1.05, 27.08], [0.99, 3.41, 26.4], [-0.59, 4.37, 25.51], [-9.32, 8.83, 24.71], [-10.4, 6.84, 43.73], [-9.14, 5.72, 42.69], [-8.79, 7.6, 41.86], [-10.31, 5.25, 41.08], [0.73, 1.56, 40.23], [-7.85, 6.26, 39.34], [-10.67, 6.73, 38.67], [-9.1, 5.75, 37.78], [-8.93, 7.54, 36.86], [-10.38, 5.22, 36.25], [0.72, 1.56, 35.32], [-7.83, 6.27, 34.4], [-10.65, 6.74, 33.79], [-9.1, 5.75, 32.87], [-8.93, 7.54, 31.95], [-10.38, 5.22, 31.34], [0.72, 1.56, 30.41], [-7.85, 6.27, 29.51], [-10.68, 6.73, 28.84], [-9.12, 5.74, 27.95], [-8.88, 7.52, 27.05], [-10.37, 5.18, 26.37], [0.7, 1.58, 25.57], [-7.98, 5.98, 24.67], [-9.04, 4.05, 43.73], [-7.77, 2.93, 42.69], [-7.42, 4.81, 41.86], [-6.04, 7.12, 41.08], [-7.65, 8.08, 40.23], [-6.48, 3.47, 39.34], [-9.3, 3.94, 38.67], [-7.74, 2.95, 37.78], [-7.56, 4.75, 36.86], [-6.11, 7.08, 36.25], [-7.65, 8.07, 35.32], [-6.46, 3.48, 34.4], [-9.28, 3.95, 33.79], [-7.74, 2.95, 32.87], [-7.56, 4.75, 31.95], [-6.11, 7.08, 31.34], [-7.65, 8.07, 30.41], [-6.48, 3.47, 29.53], [-9.31, 3.95, 28.88], [-7.74, 2.96, 28.02], [-7.51, 4.76, 27.16], [-6.09, 7.14, 26.43], [-7.64, 8.0, 25.43], [-6.57, 3.59, 24.56], [-4.77, 5.91, 43.73], [-3.51, 4.79, 42.69], [-3.16, 6.67, 41.86], [-4.67, 4.32, 41.08], [-6.28, 5.28, 40.23], [-2.22, 5.33, 39.34], [-5.03, 5.8, 38.67], [-3.47, 4.82, 37.78], [-3.29, 6.61, 36.86], [-4.74, 4.29, 36.25], [-6.29, 5.28, 35.32], [-2.2, 5.34, 34.4], [-5.01, 5.81, 33.79], [-3.47, 4.82, 32.87], [-3.29, 6.61, 31.95], [-4.74, 4.29, 31.34], [-6.29, 5.28, 30.41], [-2.2, 5.35, 29.5], [-5.03, 5.78, 28.85], [-3.43, 4.83, 27.96], [-3.32, 6.64, 27.03], [-4.71, 4.26, 26.43], [-6.24, 5.3, 25.69], [-2.62, 5.3, 24.7], [-3.4, 3.12, 43.73], [-2.14, 2.0, 42.69], [-1.79, 3.88, 41.86], [-3.3, 1.53, 41.08], [-4.91, 2.49, 40.23], [-0.85, 2.54, 39.34], [-3.66, 3.01, 38.67], [-2.1, 2.02, 37.78], [-1.92, 3.82, 36.86], [-3.37, 1.5, 36.25], [-4.92, 2.49, 35.32], [-0.83, 2.55, 34.4], [-3.65, 3.02, 33.79], [-2.1, 2.02, 32.87], [-1.92, 3.82, 31.95], [-3.37, 1.5, 31.34], [-4.92, 2.49, 30.41], [-0.84, 2.55, 29.51], [-3.67, 3.02, 28.85], [-2.12, 2.03, 27.96], [-1.87, 3.85, 27.08], [-3.4, 1.53, 26.35], [-5.01, 2.51, 25.44], [-0.87, 2.6, 24.65]], "relaxed_positions_A": [[-3.56, 5.7, 6.68], [-8.44, 8.26, 6.67], [-10.05, 4.65, 7.65], [-3.42, 6.98, 7.42], [-4.66, 6.71, 8.29], [-7.37, 7.25, 8.3], [-6.27, 5.02, 9.0], [-8.65, 4.28, 9.01], [-6.01, 6.98, 9.76], [-7.46, 4.65, 9.8], [-7.61, 5.87, 10.57], [-7.3, 3.43, 10.56], [-6.99, 8.08, 11.18], [-5.03, 5.88, 11.18], [-6.32, 2.33, 11.96], [-10.05, 4.65, 11.96], [-11.22, 4.25, 12.75], [-3.7, 5.05, 12.75], [-4.84, 7.38, 13.38], [-7.18, 6.58, 13.38], [-7.46, 4.65, 14.16], [-6.01, 6.98, 14.16], [-9.07, 3.55, 14.95], [-5.85, 5.75, 14.95], [-3.26, 5.75, 15.57], [-8.76, 8.21, 15.57], [-10.05, 4.65, 16.36], [-6.32, 2.33, 16.36], [-4.59, 6.58, 17.15], [-7.43, 7.38, 17.15], [-6.29, 5.05, 17.77], [-8.63, 4.25, 17.77], [-6.01, 6.98, 18.56], [-7.46, 4.65, 18.56], [-7.61, 5.88, 19.34], [-7.3, 3.42, 19.35], [-6.96, 8.08, 19.99], [-5.04, 5.89, 20.03], [-6.33, 2.34, 20.81], [-10.0, 4.66, 20.78], [-11.17, 4.24, 21.59], [-3.75, 5.05, 21.64], [-4.84, 7.45, 22.24], [-7.15, 6.56, 22.2], [-7.46, 4.71, 23.07], [-5.99, 7.01, 23.02], [-9.19, 3.56, 23.81], [-5.68, 5.77, 23.73], [-8.74, 5.7, 6.68], [-0.98, 3.6, 6.67], [0.31, 4.65, 7.65], [-8.6, 6.98, 7.42], [-9.84, 6.71, 8.29], [0.09, 2.6, 8.3], [-11.45, 5.02, 9.0], [1.71, 4.28, 9.01], [1.45, 2.33, 9.76], [-0.0, 0.0, 9.8], [-0.15, 1.22, 10.57], [-9.58, 8.08, 10.56], [0.47, 3.43, 11.18], [-10.21, 5.88, 11.18], [-8.6, 6.98, 11.96], [0.31, 4.65, 11.96], [-0.86, 4.25, 12.75], [-8.88, 5.05, 12.75], [-10.02, 7.38, 13.38], [0.28, 1.93, 13.38], [2.9, 4.65, 14.16], [1.45, 2.33, 14.16], [1.29, 3.55, 14.95], [-11.03, 5.75, 14.95], [-8.44, 5.75, 15.57], [-1.3, 3.55, 15.57], [0.31, 4.65, 16.36], [-8.6, 6.98, 16.36], [-9.77, 6.58, 17.15], [0.03, 2.72, 17.15], [-11.47, 5.05, 17.77], [1.73, 4.25, 17.77], [1.45, 2.33, 18.56], [2.9, 4.65, 18.56], [-0.16, 1.23, 19.31], [-9.57, 8.08, 19.35], [0.46, 3.44, 19.92], [-10.19, 5.87, 19.99], [-8.56, 6.97, 20.76], [0.28, 4.65, 20.72], [-0.91, 4.23, 21.47], [-8.85, 5.07, 21.58], [-9.96, 7.4, 22.12], [0.27, 1.95, 22.05], [-0.0, 0.03, 22.84], [1.42, 2.48, 22.87], [1.29, 3.74, 23.52], [-11.1, 5.99, 23.74], [-1.28, 1.04, 6.68], [-6.16, 3.6, 6.67], [-4.87, 4.65, 7.65], [-1.14, 2.32, 7.42], [-2.38, 2.06, 8.29], [-5.09, 2.6, 8.3], [-1.09, 5.02, 9.0], [-3.47, 4.28, 9.01], [-3.73, 2.33, 9.76], [-2.28, 4.65, 9.8], [-2.43, 5.87, 10.57], [-2.12, 3.43, 10.56], [-4.71, 3.43, 11.18], [-2.75, 1.23, 11.18], [-1.14, 2.33, 11.96], [-4.87, 4.65, 11.96], [-6.04, 4.25, 12.75], [1.48, 5.05, 12.75], [-2.56, 2.72, 13.38], [-4.9, 1.93, 13.38], [-2.28, 4.65, 14.16], [-3.73, 2.33, 14.16], [-3.89, 3.55, 14.95], [-0.67, 5.75, 14.95], [-0.98, 1.1, 15.57], [-6.48, 3.55, 15.57], [-4.87, 4.65, 16.36], [-1.14, 2.33, 16.36], [-2.31, 1.93, 17.15], [-5.15, 2.72, 17.15], [-1.11, 5.05, 17.77], [-3.45, 4.25, 17.77], [-3.73, 2.33, 18.56], [-2.28, 4.65, 18.56], [-2.45, 5.88, 19.36], [-2.13, 3.42, 19.32], [-4.72, 3.43, 20.03], [-2.79, 1.23, 19.94], [-1.15, 2.32, 20.7], [-4.91, 4.65, 20.81], [-6.06, 4.25, 21.6], [1.48, 5.07, 21.44], [-2.55, 2.66, 22.15], [-4.91, 1.84, 22.23], [-2.34, 4.55, 22.92], [-3.64, 2.11, 22.98], [-3.79, 3.19, 23.91], [-0.54, 5.44, 23.59], [0.87, 4.98, 43.73], [2.13, 3.86, 42.69], [-0.42, 1.08, 41.86], [0.97, 3.39, 41.09], [-0.64, 4.35, 40.23], [-9.22, 9.05, 39.34], [0.61, 4.87, 38.68], [2.17, 3.88, 37.78], [-0.55, 1.03, 36.86], [0.9, 3.35, 36.25], [-0.65, 4.35, 35.33], [-9.2, 9.06, 34.41], [0.62, 4.88, 33.79], [2.17, 3.88, 32.87], [-0.55, 1.03, 31.95], [0.9, 3.35, 31.34], [-0.65, 4.35, 30.42], [-9.21, 9.05, 29.52], [0.61, 4.87, 28.86], [2.21, 3.88, 27.97], [-0.53, 1.05, 27.1], [0.98, 3.4, 26.41], [-0.61, 4.37, 25.51], [-9.33, 8.84, 24.74], [-10.4, 6.84, 43.73], [-9.14, 5.72, 42.69], [-8.79, 7.6, 41.86], [-10.3, 5.25, 41.09], [0.73, 1.56, 40.23], [-7.85, 6.26, 39.34], [-10.66, 6.73, 38.68], [-9.1, 5.74, 37.78], [-8.92, 7.54, 36.86], [-10.38, 5.21, 36.25], [0.72, 1.56, 35.33], [-7.83, 6.27, 34.41], [-10.65, 6.74, 33.79], [-9.1, 5.74, 32.87], [-8.92, 7.54, 31.95], [-10.38, 5.21, 31.34], [0.72, 1.56, 30.42], [-7.85, 6.26, 29.52], [-10.67, 6.72, 28.86], [-9.12, 5.73, 27.95], [-8.87, 7.52, 27.07], [-10.36, 5.17, 26.38], [0.7, 1.57, 25.58], [-7.98, 5.99, 24.69], [-9.03, 4.05, 43.73], [-7.77, 2.93, 42.69], [-7.42, 4.8, 41.86], [-6.03, 7.11, 41.09], [-7.64, 8.07, 40.23], [-6.48, 3.47, 39.34], [-9.3, 3.94, 38.68], [-7.73, 2.95, 37.78], [-7.56, 4.75, 36.86], [-6.11, 7.07, 36.25], [-7.65, 8.07, 35.33], [-6.46, 3.48, 34.41], [-9.28, 3.94, 33.79], [-7.73, 2.95, 32.87], [-7.56, 4.75, 31.95], [-6.11, 7.07, 31.34], [-7.65, 8.07, 30.42], [-6.48, 3.46, 29.54], [-9.3, 3.94, 28.89], [-7.74, 2.95, 28.02], [-7.5, 4.76, 27.18], [-6.09, 7.13, 26.45], [-7.64, 7.99, 25.43], [-6.58, 3.58, 24.58], [-4.77, 5.91, 43.73], [-3.5, 4.79, 42.69], [-3.15, 6.67, 41.86], [-4.67, 4.32, 41.09], [-6.28, 5.28, 40.23], [-2.21, 5.33, 39.34], [-5.03, 5.8, 38.68], [-3.47, 4.81, 37.78], [-3.29, 6.61, 36.86], [-4.74, 4.28, 36.25], [-6.28, 5.28, 35.33], [-2.19, 5.34, 34.41], [-5.01, 5.81, 33.79], [-3.47, 4.81, 32.87], [-3.29, 6.61, 31.95], [-4.74, 4.28, 31.34], [-6.28, 5.28, 30.42], [-2.2, 5.34, 29.51], [-5.02, 5.78, 28.86], [-3.43, 4.82, 27.96], [-3.3, 6.64, 27.05], [-4.72, 4.26, 26.45], [-6.24, 5.3, 25.68], [-2.61, 5.28, 24.73], [-3.4, 3.12, 43.73], [-2.14, 2.0, 42.69], [-1.79, 3.87, 41.86], [-3.3, 1.53, 41.09], [-4.91, 2.49, 40.23], [-0.85, 2.54, 39.34], [-3.66, 3.01, 38.68], [-2.1, 2.02, 37.78], [-1.92, 3.82, 36.86], [-3.37, 1.49, 36.25], [-4.92, 2.49, 35.33], [-0.83, 2.55, 34.41], [-3.64, 3.01, 33.79], [-2.1, 2.02, 32.87], [-1.92, 3.82, 31.95], [-3.37, 1.49, 31.34], [-4.92, 2.49, 30.42], [-0.85, 2.54, 29.52], [-3.66, 3.01, 28.86], [-2.12, 2.03, 27.96], [-1.87, 3.84, 27.09], [-3.4, 1.52, 26.36], [-5.0, 2.51, 25.44], [-0.88, 2.59, 24.67]], "largest_force_eV_per_A": 0.12}, "run_times": ["structure search with the learned potential PET-MAD and D3 (264 atoms): 793 s on 16 vCPUs (AMD EPYC).", "r²SCAN+rVV10 potentials and edges of a bulk crystal in our DFT code, 2 runs (6 to 12 atoms): 6 s each on 16 vCPUs (AMD EPYC, Intel Xeon).", "HSE06 band edges of a bulk crystal in our DFT code, 2 runs (6 to 12 atoms): 5 to 11 s each on 16 vCPUs (AMD EPYC).", "r²SCAN+rVV10 relaxation of a slab in our DFT code, 3 runs (120 to 264 atoms): 100 to 1,507 s each on 16 vCPUs (AMD EPYC).", "r²SCAN+rVV10 single point of a slab in our DFT code, 3 runs (120 to 264 atoms): 69 to 191 s each on 16 vCPUs (AMD EPYC, Intel Xeon)."]}